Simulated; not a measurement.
{"formula": "CsVPS5", "space_group": "P-1", "property": "effective masses", "method": {"name": "r²SCAN+rVV10 without spin–orbit coupling or phonons, as the bare bands' conductivity masses, averaged over each edge's carriers at 300 K", "program": "The DFT code and BoltzTraP2 26.3.1"}, "notes": ["A carrier's mass is the harmonic mean over directions.", "The distance to the next band is the least at one k-point, among the states within 0.1 eV of the edge.", "A density-of-states mass is that of one band with both spins which would hold as many carriers.", "The moments are held in their order, which a real crystal may have lost at 300 K. Another order, even of nearly the same energy, can halve or double a heavy mass.", "Values are capped at 50 mₑ. A heavier mass is only rough, and the interpolation's noise can make it far too light.", "Coordinates of k are in the reciprocal axes of the conventional cell.", "The remaining notes are on the crystal's structure and ground state.", "r²SCAN+rVV10 can choose the wrong magnetic order, or give one to a crystal that really has none."], "caution": "Some of these results are doubtful; see the notes after them.", "values": {"electron_mass_mₑ": 4.3, "electron_masses_by_direction_mₑ": {"along a": 1.5, "at 15° from [011]": 40, "at 22° from [01−1]": "over 50"}, "electron_density_of_states_mass_mₑ": 5.6, "effective_density_of_conduction_states_at_300_K_per_cm3": 3.3e+20, "conduction_bottom_at": "zone-boundary point k = (0.5, 0, 0)", "distance_to_the_next_conduction_band_of_its_spin_eV": 0.24, "distance_to_the_conduction_bottom_of_the_other_spin_eV": 0.76, "hole_mass_mₑ": 3.1, "hole_masses_by_direction_mₑ": {"along a": 1.1, "at 5° from the normal to the ac plane": 13, "at 7° from the normal to the ab plane": "over 50"}, "hole_density_of_states_mass_mₑ": 3.1, "effective_density_of_valence_states_at_300_K_per_cm3": 1.4e+20, "valence_top_at": "zone-boundary point k = (0, 0.5, 0)", "distance_to_the_next_valence_band_of_its_spin_eV": 0.61, "distance_to_the_valence_top_of_the_other_spin_eV": 0.88}, "structure": {"cell": {"a": 6.985, "b": 6.84, "c": 9.088, "alpha": 100.77, "beta": 104.6, "gamma": 92.54}, "sites": [["Cs", "2i", 0.1853, 0.2369, 0.5019], ["V", "2i", 0.2114, 0.9996, 0.0007], ["P", "2i", 0.4019, 0.7901, 0.7314], ["S", "2i", 0.0333, 0.8445, 0.1256], ["S", "2i", 0.193, 0.6824, 0.828], ["S", "2i", 0.3195, 0.7373, 0.5014], ["S", "2i", 0.3346, 0.3159, 0.1715], ["S", "2i", 0.452, 0.089, 0.8408]], "relaxed_in": "r²SCAN+rVV10", "starting_structure": "a guess, made by putting other elements into another crystal's structure, and relaxing or resizing it with learned potentials"}, "ground_state": {"method": "r²SCAN+rVV10", "program": "dft", "energy_above_hull_meV_per_atom": 7, "magnetic_order": "ferromagnetic", "kind_of_order_is_decided_in_this_method": false}, "notes_on_the_results": {"notes": ["Electrons, whose edge lies at the zone-boundary point k = (0.5, 0, 0): 1.50 mₑ along a, 40.0 at 15° from [011] and 290 at 22° from [01−1], with a harmonic mean of 4.32. Their density-of-states mass, that of one band with both spins which would hold as many carriers as all their valleys do, is 5.58 mₑ. At the edge's own wavevector, the next band of its spin lies 0.36 eV higher. Among the states within 0.1 eV of the edge, that vertical distance falls to about 0.24 eV. The other spin's edge lies about 0.76 eV higher.", "Holes, whose edge lies at the zone-boundary point k = (0, 0.5, 0): 1.12 mₑ along a, 12.6 at 5° from the normal to the ac plane and 75 at 7° from the normal to the ab plane, with a harmonic mean of 3.06. Their density-of-states mass, that of one band with both spins which would hold as many carriers as all their valleys do, is 3.08 mₑ. At the edge's own wavevector, the next band of its spin lies 0.71 eV lower. Among the states within 0.1 eV of the edge, that vertical distance falls to about 0.61 eV. The other spin's edge lies about 0.88 eV lower.", "HSE06 puts the conduction bottom at zone-boundary point k = (0.5, 0.5, −0.5), so the electrons' masses may differ from these.", "The gap of these bands, 0.21 eV, is well under HSE06's, 1.49, but HSE06 can overstate the gaps of such compounds, so either may be the nearer.", "The real crystal may be a metal, without these band edges.", "The remaining notes are on the crystal's structure and ground state.", "The crystal's relaxation moved far from the starting structure.", "The magnetic order is undecided, since the lowest states are too close to rank with confidence.", "Calculated moments can open a gap as narrow as this crystal's in one that is really a metal, as r²SCAN's do in TaSe₂, though a real gap may also be wider."], "on_the_method": {"known_error": "We have no test on magnets or on bands as narrow as its electrons' and holes', whose masses depend strongly on the functional, and whose real carriers often hop as small polarons."}}, "run_times": {"this_property": ["r²SCAN+rVV10 single point with band energies, 6 runs (16 atoms, 112 k-points, spin-polarised): from 23 s (bands at 302 k-points) to 74 s (bands at 320 k-points) on 16 vCPUs, summing to 3.8 min.", "BoltzTraP2, band interpolation and Boltzmann transport (16 atoms, 4 bands, 603 irreducible k-points): 6 s on 4 vCPUs (AMD EPYC).", "Together these used 61 vCPU-minutes."]}}